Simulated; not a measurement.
{"formula": "NaRa4Bi3O12", "space_group": "Im-3m", "property": "band gap", "method": {"name": "HSE06, without phonons or spin–orbit coupling, but for the values that name the coupling", "program": "dft", "known_error": "In our tests on 150 semiconductors to which it gave 1 to 4 eV, HSE06 missed the measured gap by 0.3 eV on average, and was up to about 1 eV too narrow in ionic ones."}, "notes": ["Whether the gap is direct is left open, since the calculated cell is nearly 4 copies of a smaller one, whose bands it folds together.", "The change that spin–orbit coupling makes to the gap is from HSE06 made self-consistent with it.", "The remaining notes are on the crystal's structure and ground state.", "Nearly all the compounds of Ra from which the hull is built are copies of like elements' compounds, so a missing competing phase is likelier than usual."], "values": {"band_gap_eV": 1.94, "gap_type": null, "least_direct_gap_eV": null, "band_gap_with_spin_orbit_eV": 1.95}, "structure": {"cell": {"a": 8.665}, "sites": [["Na", "2a", 0, 0, 0], ["Ra", "8c", 0.25, 0.25, 0.25], ["Bi", "6b", 0, 0.5, 0.5], ["O", "12d", 0.25, 0, 0.5], ["O", "12e", 0.2684, 0, 0]], "relaxed_in": "r²SCAN", "starting_structure": "a guess, made by putting other elements into another crystal's structure, with its cell estimated from like compounds, by learned potentials and a fit to DFT's volumes"}, "ground_state": {"method": "r²SCAN", "program": "dft", "energy_above_hull_meV_per_atom": 0, "band_gap_eV": 0.98, "band_gap_with_spin_orbit_eV": 1.01, "magnetic_order": "none"}, "run_times": {"this_property": ["HSE06 single point (20 atoms, 32 k-points): 36 s on 16 vCPUs (Intel Xeon).", "HSE06 single point with band energies (20 atoms, 3×3×3 k-mesh, bands at 2 k-points): 49 s on 32 vCPUs (Intel Xeon).", "HSE06+SOC single point with band energies (20 atoms, 3×3×3 k-mesh, bands at 2 k-points): 45 min on 16 vCPUs (Intel Xeon).", "Together these used 13 vCPU-hours."]}}